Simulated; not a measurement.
{"title": "Electromigration barriers: the Pd interstitial in Pd2Al3", "crystal": {"formula": "Pd2Al3", "structure": "D513", "space group": "P-3m1 (164)", "r²SCAN conventional cell's edges in Å, and its angles": [4.218, 4.218, 5.162, 90.0, 90.0, 119.999]}, "method": "Plane-wave PAW DFT in our DFT code, in a periodic cell of 135 sites, at the perfect crystal's lattice at 0 K, with no spin–orbit coupling or zero-point energy. The learned potential PET-MAD proposed the starting structures, and gives none of the values. Structures and vibrations are r²SCAN's, without spin, with 0.25 eV of Gaussian smearing and k-points about 0.25 Å⁻¹ apart. Energies are single points on an interpolated mesh that is three times as fine, extrapolated from 0.15 eV of smearing to none, each with a search for lower electronic and magnetic states at 0.41 Å⁻¹. PBEsol and RPBE take those structures, scaled to their own volumes of the crystal. The smooth cutoff's middle is 390 eV in r²SCAN and 360 eV in the others. Each energy is corrected to zero pressure, by r²SCAN's stress and bulk modulus. The vibrations of the saddle of hop 2 were run separately, in 18 minutes on an H100, and aren't among its listed runs.", "lab_check": "This method missed its lab check. The main method differed from the measured values of 12 energies of vacancies' formation and migration by 12% on average; 5 elements' activation energies of self-diffusion by 3% on average; 5 elements' diffusion coefficients at high temperatures by a factor of 6.9 on average (all too low); 7 tracers' activation energies in compounds by 27% on average (5 too high); and 4 tracers' diffusion coefficients in compounds by a factor of 110 on average (all too low). Those are in Al, Co, Cu, Mo, MoSi2, Ni2Si, Ni3Al, NiAl, TiAl and W, and we found no firm value for Ru, Rh or Ir. Only the compounds' tracers were outside our limits. Compounds were taken as exactly stoichiometric, though a slight excess of one element can move their energies by more than these misses.", "our_tests": "In r²SCAN, in five or six crystals of high symmetry, cells of over twice the size moved 24 single defects' formation energies by 2% on average (0.13 eV at most), and 10 vacancies' barriers by 2% (0.08 eV). One of those cells' 9 searches for an interstitial missed its lowest form, by 0.2 eV. Denser k-points moved such energies by under 1% on average, and prefactors by up to threefold. A second search, on another potential, repeated 20 of 20 defects' barriers, and VASP's single points differed on 13 by under 1% on average (0.04 eV at most). A search can still miss a lower form or route. ", "about": "As this defect travels it carries 1 Pd atom with it. A migration barrier is the highest saddle of the lowest route found on which the defect advances without end, over the lowest form that has the same atoms, which needn't lie on that route. How much it carries depends on its number too, so the activation energy adds its formation energy, with atoms taken from or given to the bulk. That is an effective energy at 300 °C, with the chemical potentials that the bulk's single defects set at the exact composition. Rates are from classical harmonic transition-state theory, with the forms in equilibrium with each other, and are poor for barriers under about 0.15 eV. All methods use r²SCAN's vibrations of all the free atoms, in which any mode under 1.0 THz counts as that, but for a saddle's unstable one. Diffusion is that of a walk on the listed hops. A hop with no prefactor of its own takes that of r²SCAN's limiting one, and a form with no vibrations of its own takes the entropy of r²SCAN's lowest. The walk's count of parallel paths can be threefold off. The temperatures stand for a working chip, an accelerated test and the hottest step in making its wiring, at zero pressure. The current's force isn't calculated here. Lengths are in Å, volumes in Å³, charges in e and moments in μB. Directions have three indices. Bader charges are rough, and are left out where the program found their basins unstable.", "search": {"about": "The potential tried the extra atom's hops, alone and in exchange with a neighbour. The defect could have at most two further misplaced atoms or empty sites, within about 5 Å. It sought no saddle over 7 eV. r²SCAN screened the likely hops by single points, and refined the lowest routes by climbing-image elastic bands.", "on the potential": {"forms": 5, "elastic bands": 101}, "in r²SCAN": {"single points": 9, "relaxations": 5, "elastic bands": 8}}, "effective formation energy of its lowest form, eV": {"r²SCAN": 0.6, "PBEsol": 0.48, "RPBE": 0.5, "spread": "0.12 eV, or 23% of their mean size"}, "supercell": [[12.6537, 0.0, 0.0], [-6.3268, 10.9584, 0.0], [0.0, 0.0, 15.4867]], "perfect crystal, in r²SCAN": {"Al": {"mean Bader charge": 1.81, "mean Bader volume": 7.67}, "Pd": {"mean Bader charge": -2.72, "mean Bader volume": 28.27}}, "forms, with energies over each method's lowest": [{"form": 1, "energy, eV": {"r²SCAN": 0.0, "PBEsol": 0.0, "RPBE": 0.0}, "in r²SCAN": {"parts": [{"part": "Pd interstitial", "neighbours": {"Al": "6 at 2.64, 2 at 2.71", "Pd": "6 at 3.00"}, "Bader charge": -1.48, "Bader volume": 20.4}], "structure": {"elements, in order": "Al81Pd55", "positions": [[0.0048, 0.0008, -0.0012], [0.0738, 2.3925, 3.3548], [2.1102, 1.2169, 1.8227], [-0.0031, -0.0038, 5.1637], [0.0009, 2.4347, 8.5037], [2.1183, 1.2123, 6.9989], [0.0004, -0.0007, 10.3245], [0.0087, 2.4301, 13.653], [2.109, 1.2176, 12.1528], [-2.1089, 3.6527, -0.1247], [-2.1091, 6.1731, 3.3548], [0.0736, 4.913, 1.8074], [-2.1089, 3.6528, 5.287], [-2.1089, 6.089, 8.5036], [0.0087, 4.8754, 6.9959], [-2.1089, 3.6528, 10.3245], [-2.1089, 6.098, 13.6529], [0.0009, 4.8709, 12.1452], [-4.2147, 7.3093, -0.0015], [-4.217, 9.7413, 3.3324], [-2.1089, 8.5243, 1.8226], [-4.2227, 7.3048, 5.1635], [-4.2179, 9.7408, 8.5001], [-2.109, 8.5339, 6.9989], [-4.2182, 7.3063, 10.3244], [-4.2238, 9.7373, 13.6586], [-2.1089, 8.5232, 12.1527], [4.2179, -0.0001, 0.0152], [4.2179, 2.4342, 3.3325], [6.3258, 1.2169, 1.8227], [4.2179, -0.0001, 5.1771], [4.218, 2.4353, 8.5001], [6.3177, 1.2123, 6.9989], [4.218, 0.0, 10.3209], [4.2179, 2.4421, 13.6585], [6.3269, 1.2176, 12.1528], [2.1107, 3.6482, -0.0013], [2.11, 6.0886, 3.3395], [4.2179, 4.8713, 1.8297], [2.1106, 3.6573, 5.1636], [2.109, 6.0881, 8.4961], [4.2179, 4.8634, 6.9903], [2.1098, 3.6528, 10.3244], [2.1182, 6.0934, 13.65], [4.2179, 4.8703, 12.1489], [-0.0031, 7.3093, -0.0014], [-0.0009, 9.7412, 3.3324], [2.1099, 8.5228, 1.8298], [0.0048, 7.3047, 5.1635], [0.0001, 9.7408, 8.5001], [2.1029, 8.5267, 6.9903], [0.0005, 7.3063, 10.3245], [0.006, 9.7373, 13.6586], [2.1089, 8.5233, 12.1488], [8.4311, 0.0008, -0.0013], [8.3621, 2.3925, 3.3548], [10.5447, 1.1326, 1.8073], [8.4389, -0.0037, 5.1635], [8.435, 2.4347, 8.5037], [10.5447, 1.2075, 6.996], [8.4355, -0.0006, 10.3245], [8.4271, 2.4302, 13.653], [10.5448, 1.2166, 12.1452], [6.3252, 3.6482, -0.0014], [6.3259, 6.0886, 3.3395], [8.3622, 4.9128, 1.8073], [6.3252, 3.6573, 5.1634], [6.3269, 6.088, 8.4961], [8.427, 4.8755, 6.9959], [6.3262, 3.6528, 10.3245], [6.3177, 6.0933, 13.65], [8.435, 4.8709, 12.1452], [4.2179, 7.3056, -0.015], [4.218, 9.7396, 3.3395], [6.3261, 8.5227, 1.8297], [4.2179, 7.3056, 5.147], [4.2179, 9.7408, 8.4962], [6.3329, 8.5267, 6.9903], [4.218, 7.3056, 10.328], [4.218, 9.7302, 13.65], [6.327, 8.5233, 12.1488], [-0.0121, 2.4422, 0.812], [2.1165, 1.2132, 4.3538], [0.0117, 2.4285, 5.9879], [2.1099, 1.2171, 9.5189], [0.0003, 2.4351, 11.1364], [2.115, 1.2142, 14.6714], [-2.109, 6.0737, 0.812], [-0.0123, 4.8633, 4.3502], [-2.109, 6.1014, 5.9879], [0.0003, 4.8705, 9.5125], [-2.1089, 6.0883, 11.1364], [0.0116, 4.8771, 14.661], [-4.2157, 9.742, 0.8087], [-2.109, 8.5319, 4.3538], [-4.2162, 9.7418, 5.9754], [-2.1089, 8.5242, 9.5188], [-4.2173, 9.7411, 11.1406], [-2.1089, 8.53, 14.6714], [4.218, 2.4327, 0.8087], [6.3193, 1.2132, 4.3538], [4.2179, 2.4332, 5.9754], [6.326, 1.2171, 9.5189], [4.218, 2.4347, 11.1406], [6.3209, 1.2141, 14.6714], [2.1166, 6.0924, 0.8084], [4.2179, 4.8729, 4.3535], [2.1149, 6.0914, 5.9775], [4.2179, 4.871, 9.5083], [2.1099, 6.0886, 11.1301], [4.2179, 4.8724, 14.6735], [-0.0021, 9.7421, 0.8087], [2.1111, 8.522, 4.3535], [-0.0018, 9.7418, 5.9754], [2.1095, 8.523, 9.5083], [-0.0004, 9.7411, 11.1406], [2.1107, 8.5222, 14.6735], [8.448, 2.4422, 0.8119], [10.5448, 1.2317, 4.3503], [8.4242, 2.4285, 5.9879], [10.5448, 1.2173, 9.5125], [8.4356, 2.4351, 11.1364], [10.5448, 1.2042, 14.661], [6.3193, 6.0923, 0.8084], [8.448, 4.8633, 4.3503], [6.3209, 6.0915, 5.9775], [8.4356, 4.8705, 9.5125], [6.326, 6.0885, 11.1301], [8.4242, 4.877, 14.661], [4.218, 9.732, 0.8084], [6.3247, 8.522, 4.3534], [4.2179, 9.734, 5.9775], [6.3264, 8.5229, 9.5083], [4.218, 9.7398, 11.1301], [6.3252, 8.5222, 14.6735], [-2.1089, 3.6527, 2.5813]]}}}, {"form": 2, "energy, eV": {"r²SCAN": 0.97, "PBEsol": 0.85, "RPBE": 0.82}, "in r²SCAN": {"parts": ["Pd vacancy", {"part": "Pd interstitial", "neighbours": {"Al": "2 at 2.60, 4 at 2.63, 2 at 2.69", "Pd": "1 at 2.97, 4 at 2.99"}}, {"part": "Pd interstitial", "neighbours": {"Al": "2 at 2.60, 4 at 2.63, 1 at 2.68, 1 at 2.69", "Pd": "1 at 2.97, 4 at 2.99"}}], "the parts' distances from each other": [3.05, 3.05, 4.27]}}, {"form": 3, "energy, eV": {"r²SCAN": 1.43, "PBEsol": 1.25, "RPBE": 1.21}, "in r²SCAN": {"parts": ["Pd vacancy", {"part": "Pd interstitial", "neighbours": {"Al": "7 at 2.63 to 2.65, 1 at 2.70", "Pd": "1 at 2.98, 5 at 3.01"}}, {"part": "Pd interstitial", "neighbours": {"Al": "1 at 2.58, 1 at 2.60, 4 at 2.63, 1 at 2.66, 1 at 2.68", "Pd": "2 at 2.96, 1 at 2.97, 2 at 3.02"}}], "the parts' distances from each other": [4.16, 3.04, 5.21]}}, {"form": 4, "energy, eV": {"r²SCAN": 1.9, "PBEsol": 1.82, "RPBE": 1.68}, "in r²SCAN": {"parts": [{"part": "Pd on Al's site", "site's multiplicity and symmetry": "2, 3m."}, {"part": "Al interstitial", "neighbours": {"Pd": "1 at 2.48, 1 at 2.89, 2 at 2.90, 2 at 3.01, 1 at 3.18", "Al": "2 at 2.67, 2 at 2.71, 1 at 2.75, 1 at 2.78, 1 at 2.94"}}], "the parts' distances from each other, from an antisite's lattice site": [2.46]}}, {"form": 5, "energy, eV": {"r²SCAN": 3.05, "PBEsol": 2.75, "RPBE": 2.6}, "in r²SCAN": {"parts": ["Pd vacancy", {"part": "Pd on Al's site", "site's multiplicity and symmetry": "2, 3m."}, {"part": "Al interstitial", "neighbours": {"Pd": "1 at 2.46, 1 at 2.74, 1 at 2.75, 1 at 2.77, 1 at 3.23, 1 at 3.25", "Al": "2 at 2.69, 2 at 2.72, 1 at 2.75, 1 at 2.82, 1 at 3.06"}}, {"part": "Pd interstitial", "neighbours": {"Al": "3 at 2.61, 1 at 2.64, 2 at 2.66, 1 at 2.71, 1 at 2.76", "Pd": "2 at 2.96, 1 at 2.97, 2 at 3.01"}}], "the parts' distances from each other, from an antisite's lattice site": [2.64, 3.82, 2.99, 2.38, 5.02, 6.31], "other atoms far off any site, with that distance": [["Al", 0.69]]}}], "hops, with energies likewise": [{"hop": 1, "from form": 1, "to form": 2, "moves": ["Pd goes 3.05 Å along about ⟨12-1⟩, from Pd's site to off the sites"], "saddle, eV": {"r²SCAN": 2.2, "PBEsol": 2.08, "RPBE": 1.86}, "r²SCAN Vineyard prefactor from form 1, THz": 18.0}, {"hop": 2, "from form": 4, "to form": 1, "moves": ["Pd goes 2.5 Å, from Al's site to off the sites", "Al goes 2.42 Å along about ⟨2-21⟩, from off the sites to Al's site"], "saddle, eV": {"r²SCAN": 2.3, "PBEsol": 2.21, "RPBE": 1.98}, "r²SCAN Vineyard prefactor from form 1, THz": 4.2}, {"hop": 3, "from form": 1, "to form": 3, "moves": ["Pd goes 3.04 Å along about ⟨-111⟩, from Pd's site to off the sites"], "saddle, eV": {"r²SCAN": 2.71, "PBEsol": 2.62, "RPBE": 2.34}}, {"hop": 4, "from form": 3, "to form": 5, "moves": ["Pd goes 2.5 Å along about ⟨2-21⟩, from off the sites to Al's site", "Al goes 2.36 Å, from Al's site to off the sites"], "saddle, eV": {"r²SCAN": 3.63, "PBEsol": 3.34, "RPBE": 3.08}}, {"hop": 5, "from form": 1, "to form": 5, "moves": ["Pd goes 2.62 Å along about ⟨001⟩, from Pd's site to Al's site", "Al goes 2.37 Å, from Al's site to off the sites"], "saddle, eV": {"r²SCAN": 3.81, "PBEsol": 3.56, "RPBE": 3.25}, "r²SCAN Vineyard prefactor from form 1, THz": 210.0}], "directions": {"in the basal plane": {"the hops in one period of r²SCAN's route, each in some orientation and sense": [1, 1], "limiting hop": {"r²SCAN": 1, "PBEsol": 1, "RPBE": 1}, "migration barrier, eV": {"r²SCAN": 2.2, "PBEsol": 2.08, "RPBE": 1.86, "spread": "0.33 eV, or 16% of their mean size"}, "activation energy, with its formation, eV": {"r²SCAN": 2.79, "PBEsol": 2.56, "RPBE": 2.36, "spread": "0.43 eV, or 17% of their mean size"}, "r²SCAN migration volume": 3.6, "rates": {"r²SCAN unstable mode, i THz": 2.3, "r²SCAN Vineyard prefactor from form 1, in the fixed cell, THz": 18.0, "prefactor with thermal expansion, as used, THz": 65.0, "log10 of the passages over one such saddle each way, per second, over the number of defects in the lowest form": {"100 °C": {"r²SCAN": -15.9, "PBEsol": -14.3, "RPBE": -11.3, "spread": 4.6}, "300 °C": {"r²SCAN": -5.5, "PBEsol": -4.5, "RPBE": -2.6, "spread": 2.9}, "400 °C": {"r²SCAN": -2.6, "PBEsol": -1.8, "RPBE": -0.1, "spread": 2.5}}}, "log10 of the defect's own diffusion coefficient at 300 °C, in cm²/s": {"r²SCAN": -20.1, "PBEsol": -19.1, "RPBE": -17.1}, "limiting saddle, in r²SCAN": {"moving atoms": [{"element": "Pd", "off the straight line": 0.46, "neighbours": {"Al": "1 at 2.37, 2 at 2.42, 1 at 2.51", "Pd": "2 at 3.00"}, "Bader charge": -1.58, "Bader volume": 24.4}], "structure": {"elements, in order": "Al81Pd55", "positions": [[0.0001, -0.1029, -0.7965], [0.0656, 2.4176, 3.3606], [2.3431, 1.1956, 1.8965], [-0.0022, 0.0052, 5.1942], [0.0013, 2.4389, 8.5166], [2.119, 1.2266, 7.017], [0.0006, 0.0022, 10.3362], [0.0001, 2.5084, 13.7136], [2.0889, 1.2197, 12.1684], [-2.0136, 3.5926, -0.0526], [-2.1291, 6.1915, 3.363], [0.042, 4.9384, 1.8008], [-2.1139, 3.6579, 5.2993], [-2.1068, 6.09, 8.5061], [0.0066, 4.8705, 6.997], [-2.1043, 3.6519, 10.3354], [-2.1095, 6.0879, 13.6621], [0.003, 4.879, 12.1474], [-4.2043, 7.3148, 0.0312], [-4.2237, 9.7307, 3.3461], [-2.1329, 8.5445, 1.821], [-4.223, 7.3188, 5.1828], [-4.2181, 9.7451, 8.5035], [-2.1053, 8.5386, 6.9989], [-4.2159, 7.3053, 10.3286], [-4.1215, 9.6627, 13.6357], [-2.0796, 8.5041, 12.1438], [4.2237, -0.0004, 0.0029], [4.2594, 2.4746, 3.3661], [6.3276, 1.2279, 1.8266], [4.2193, 0.0113, 5.1796], [4.2177, 2.4382, 8.5176], [6.3175, 1.2134, 7.0129], [4.2176, 0.001, 10.3335], [4.2139, 2.4421, 13.6664], [6.3293, 1.2219, 12.1627], [2.0479, 3.6068, -0.0374], [2.1192, 6.1019, 3.3448], [4.2257, 4.8815, 1.8389], [2.1141, 3.6594, 5.1746], [2.107, 6.0893, 8.4968], [4.214, 4.8734, 7.0012], [2.1065, 3.6523, 10.3371], [2.1231, 6.0994, 13.6566], [4.2104, 4.8687, 12.1573], [-0.0012, 7.3145, 0.0258], [0.0005, 9.7458, 3.3298], [2.1363, 8.5345, 1.8255], [0.0035, 7.3067, 5.1593], [0.0001, 9.7444, 8.5024], [2.1005, 8.5304, 6.9877], [0.0008, 7.3064, 10.3099], [0.004, 9.7496, 13.6657], [2.0806, 8.5078, 12.1387], [8.4235, -0.0005, -0.0086], [8.3369, 2.4419, 3.383], [10.2991, 1.1365, 1.8784], [8.4364, 0.0073, 5.162], [8.4344, 2.4377, 8.5205], [10.5417, 1.2217, 7.0126], [8.4358, 0.0004, 10.3332], [8.4417, 2.4376, 13.6626], [10.5635, 1.2185, 12.1561], [6.3259, 3.6602, -0.0078], [6.3217, 6.106, 3.3507], [8.3546, 4.9212, 1.8203], [6.3236, 3.6729, 5.1901], [6.3262, 6.0918, 8.5017], [8.4283, 4.8821, 7.008], [6.3263, 3.6506, 10.3333], [6.3236, 6.0469, 13.6438], [8.4448, 4.868, 12.1552], [4.2019, 7.3141, 0.0292], [4.2242, 9.73, 3.3489], [6.3283, 8.5545, 1.8249], [4.2148, 7.317, 5.1661], [4.2178, 9.7439, 8.498], [6.3309, 8.5333, 6.9978], [4.2169, 7.3043, 10.3298], [4.1208, 9.6567, 13.6274], [6.3259, 8.5156, 12.1407], [0.0043, 0.9233, 1.3441], [2.1276, 1.2244, 4.3887], [0.0102, 2.4329, 5.9976], [2.1108, 1.2168, 9.5333], [0.0011, 2.4427, 11.1485], [2.1087, 1.2192, 14.6772], [-2.1101, 6.0585, 0.8176], [-0.0057, 4.8592, 4.336], [-2.1044, 6.1037, 5.99], [0.0008, 4.8778, 9.5148], [-2.1067, 6.0879, 11.1406], [0.0125, 4.8979, 14.6698], [-4.2599, 9.7686, 0.8112], [-2.1064, 8.5396, 4.3602], [-4.2156, 9.7534, 5.9822], [-2.1061, 8.5259, 9.5165], [-4.2124, 9.7383, 11.1367], [-2.0938, 8.5196, 14.6812], [4.2162, 2.4597, 0.8128], [6.3199, 1.2231, 4.366], [4.2308, 2.4459, 6.0027], [6.3257, 1.2155, 9.5332], [4.2141, 2.4361, 11.1514], [6.3206, 1.2239, 14.6774], [2.1095, 6.0515, 0.8209], [4.2201, 4.8868, 4.368], [2.1047, 6.0902, 5.9764], [4.2174, 4.872, 9.5163], [2.1088, 6.0896, 11.1337], [4.2155, 4.8763, 14.6824], [-0.0028, 9.7477, 0.8134], [2.1084, 8.528, 4.3557], [-0.0004, 9.7466, 5.9764], [2.1075, 8.5241, 9.5046], [0.0005, 9.7395, 11.1468], [2.0978, 8.5164, 14.6866], [8.4444, 2.465, 0.8128], [10.5278, 1.2388, 4.386], [8.4095, 2.4417, 6.0147], [10.5437, 1.2164, 9.5252], [8.4396, 2.4366, 11.147], [10.537, 1.2023, 14.6559], [6.3184, 6.1006, 0.822], [8.4354, 4.883, 4.371], [6.32, 6.1053, 5.9885], [8.4368, 4.8722, 9.5206], [6.3272, 6.081, 11.1288], [8.4389, 4.8735, 14.6753], [4.2741, 9.7699, 0.8116], [6.3243, 8.5305, 4.3602], [4.217, 9.7478, 5.9813], [6.3272, 8.5222, 9.5147], [4.2123, 9.7367, 11.1259], [6.3267, 8.4347, 14.644], [-2.1002, 3.6853, 2.6076]]}}}, "along c": {"the hops in one period of r²SCAN's route, each in some orientation and sense": [5, 4, 3], "limiting hop": {"r²SCAN": 5, "PBEsol": 5, "RPBE": 5}, "migration barrier, eV": {"r²SCAN": 3.81, "PBEsol": 3.56, "RPBE": 3.25, "spread": "0.56 eV, or 16% of their mean size"}, "activation energy, with its formation, eV": {"r²SCAN": 4.41, "PBEsol": 4.04, "RPBE": 3.75, "spread": "0.66 eV, or 16% of their mean size"}, "r²SCAN migration volume": 5.8, "rates": {"r²SCAN unstable mode, i THz": 2.9, "r²SCAN Vineyard prefactor from form 1, in the fixed cell, THz": 210.0, "prefactor with thermal expansion, as used, THz": 1600.0, "log10 of the passages over one such saddle each way, per second, over the number of defects in the lowest form": {"100 °C": {"r²SCAN": -36.3, "PBEsol": -32.9, "RPBE": -28.7, "spread": 7.6}, "300 °C": {"r²SCAN": -18.3, "PBEsol": -16.1, "RPBE": -13.4, "spread": 4.9}, "400 °C": {"r²SCAN": -13.3, "PBEsol": -11.5, "RPBE": -9.2, "spread": 4.1}}}, "log10 of the defect's own diffusion coefficient at 300 °C, in cm²/s": {"r²SCAN": -31.8, "PBEsol": -29.6, "RPBE": -26.9}, "limiting saddle, in r²SCAN": {"moving atoms": [{"element": "Pd", "off the straight line": 0.04, "neighbours": {"Al": "3 at 2.45, 1 at 2.57", "Pd": "1 at 2.64, 1 at 2.68, 1 at 2.70"}, "Bader charge": -1.64, "Bader volume": 24.2}, {"element": "Al", "off the straight line": 0.14, "neighbours": {"Pd": "1 at 2.46, 2 at 2.70, 1 at 2.73, 1 at 3.20", "Al": "2 at 2.63, 1 at 2.72, 2 at 2.90, 1 at 3.01, 1 at 3.18"}, "Bader charge": 1.31, "Bader volume": 9.9}], "structure": {"elements, in order": "Al81Pd55", "positions": [[0.0113, 0.0017, -0.0097], [0.0957, 2.4051, 3.3524], [2.1208, 1.2167, 1.8214], [0.0153, 0.009, 5.1556], [0.0195, 2.4345, 8.5012], [2.173, 1.2551, 6.9905], [0.0215, 0.0132, 10.3575], [0.0081, 2.4324, 13.6529], [2.1091, 1.2172, 12.1557], [-2.112, 3.652, -0.1384], [-2.1304, 6.1332, 3.4162], [0.0824, 4.9132, 1.8036], [-2.1478, 3.6922, 5.2735], [-2.2046, 6.0349, 8.4379], [0.0259, 4.8805, 7.002], [-2.1364, 3.6535, 10.2933], [-2.1378, 6.0791, 13.6492], [-0.0255, 4.872, 12.1422], [-4.2175, 7.3004, -0.0025], [-4.1997, 9.7549, 3.3342], [-2.1083, 8.5191, 1.8268], [-4.2105, 7.299, 5.2739], [-4.2078, 9.7617, 8.501], [-2.0836, 8.5597, 7.0106], [-4.2315, 7.2843, 10.2922], [-4.218, 9.7353, 13.6627], [-2.1215, 8.4975, 12.1534], [4.2176, -0.0067, 0.0123], [4.2143, 2.434, 3.3273], [6.322, 1.2093, 1.8087], [4.2412, 0.0287, 5.1595], [4.2465, 2.4477, 8.5155], [6.3129, 1.1178, 7.0126], [4.2193, -0.0112, 10.336], [4.222, 2.4405, 13.663], [6.3231, 1.2035, 12.1646], [2.1098, 3.6494, -0.0039], [2.1262, 6.0747, 3.3217], [4.2074, 4.8696, 1.8129], [2.1466, 3.6573, 5.155], [2.0883, 6.0973, 8.5112], [4.131, 4.9107, 7.0038], [2.1023, 3.6602, 10.3326], [2.1066, 6.0974, 13.6554], [4.2077, 4.8728, 12.1594], [-0.0208, 7.2964, 0.0138], [-0.0121, 9.7647, 3.3187], [2.1123, 8.5263, 1.8245], [0.0652, 7.3395, 5.0471], [0.0018, 9.7215, 8.5181], [2.107, 8.5271, 6.9872], [-0.0214, 7.2933, 10.3043], [0.0028, 9.7203, 13.6677], [2.1048, 8.5202, 12.1549], [8.4346, -0.0003, 0.0069], [8.4348, 2.3474, 3.3646], [10.5735, 1.1268, 1.8029], [8.4482, -0.0349, 5.1226], [8.5354, 2.2896, 8.5514], [10.584, 1.1961, 6.9868], [8.435, -0.02, 10.3616], [8.4286, 2.4365, 13.6629], [10.5488, 1.2204, 12.1566], [6.3278, 3.6472, -0.0177], [6.3029, 6.1571, 3.35], [8.3142, 4.8499, 1.905], [6.5246, 3.7849, 4.7219], [6.2562, 6.255, 8.5427], [6.8266, 3.9427, 7.4216], [6.3117, 3.643, 10.3757], [6.3277, 6.0893, 13.6627], [8.4183, 4.8611, 12.1311], [4.2263, 7.3025, -0.0016], [4.2452, 9.7534, 3.3361], [6.3335, 8.5506, 1.8272], [4.1868, 7.3379, 5.1], [4.2102, 9.7431, 8.5007], [6.325, 8.585, 6.9892], [4.2023, 7.3149, 10.3596], [4.2162, 9.7275, 13.6565], [6.3327, 8.5242, 12.1631], [-0.0088, 2.4432, 0.8087], [2.1386, 1.226, 4.36], [0.0277, 2.4452, 5.9883], [2.1248, 1.2272, 9.5155], [-0.0005, 2.4388, 11.1409], [2.1126, 1.218, 14.6737], [-2.1417, 6.0599, 0.8638], [0.0124, 4.8416, 4.3255], [-1.8685, 6.2361, 5.9911], [-0.0115, 4.8608, 9.5165], [-2.1429, 6.0683, 11.1018], [-0.0067, 4.8795, 14.6596], [-4.2118, 9.7407, 0.8084], [-2.1262, 8.5472, 4.3316], [-4.1943, 9.7692, 5.9844], [-2.1227, 8.5199, 9.5237], [-4.2154, 9.7388, 11.1488], [-2.1164, 8.5006, 14.6778], [4.2227, 2.4327, 0.8022], [6.3229, 1.2385, 4.3151], [4.3498, 2.5098, 5.9986], [6.3245, 1.1884, 9.5474], [4.213, 2.4316, 11.1515], [6.3287, 1.2112, 14.6757], [2.1088, 6.0959, 0.7907], [4.2301, 4.8659, 4.3152], [2.1099, 6.0959, 5.9643], [4.1976, 4.8806, 9.5341], [2.0849, 6.0969, 11.1482], [4.2209, 4.8742, 14.6761], [-0.0044, 9.73, 0.7962], [2.1277, 8.5347, 4.3344], [0.0027, 9.7354, 5.9636], [2.1052, 8.5205, 9.5069], [-0.0073, 9.7113, 11.1624], [2.1127, 8.5211, 14.6775], [8.454, 2.439, 0.8252], [10.5751, 1.2595, 4.3402], [8.3989, 2.2384, 6.0365], [10.5799, 1.1985, 9.5281], [8.4342, 2.4163, 11.1543], [10.5477, 1.2039, 14.6658], [6.3316, 6.0941, 0.8274], [8.4903, 4.9311, 5.9098], [6.123, 6.1779, 6.029], [8.3495, 4.8241, 9.4709], [6.3088, 6.0975, 11.1492], [8.42, 4.8722, 14.6768], [4.2225, 9.7321, 0.8055], [6.3675, 8.5322, 4.3465], [4.231, 9.7488, 5.9682], [6.3277, 8.5675, 9.5287], [4.2207, 9.7415, 11.1417], [6.33, 8.5209, 14.6818], [-2.0984, 3.6577, 2.5448]]}}}}, "for reference, copper's vacancy, calculated alike": {"migration barrier, eV": {"r²SCAN": 0.81, "PBEsol": 0.82, "RPBE": 0.69}, "activation energy, with its formation, eV": {"r²SCAN": 1.96, "PBEsol": 2.07, "RPBE": 1.68}}, "run_times": ["r²SCAN relaxation of the crystal, and its stresses in each functional, in our DFT code (5 atoms): 66 s on 16 vCPUs (AMD EPYC).", "r²SCAN relaxation in our DFT code (135 atoms): 10 s on one H200.", "r²SCAN single point, with a search for lower electronic states, in our DFT code (135 atoms): 18 s on one H200.", "PBEsol single point, with a search for lower electronic states, in our DFT code (135 atoms): 13 s on one H200.", "RPBE single point, with a search for lower electronic states, in our DFT code (135 atoms): 13 s on one H200.", "r²SCAN vibrations in our DFT code, 2 runs (135 atoms): 12 to 13 s each on one H200.", "search for forms and paths on a learned potential, 2 runs (136 atoms): 683 to 1,277 s each on 16 vCPUs (AMD EPYC, Intel Xeon).", "r²SCAN single points on proposed structures in our DFT code, 2 runs (136 atoms): 205 to 681 s each on 16 vCPUs (Intel Xeon).", "r²SCAN relaxation in our DFT code, 2 runs (136 atoms): 50 to 174 s each on 16 vCPUs (AMD EPYC, Intel Xeon).", "r²SCAN climbing-image elastic band in our DFT code, 2 runs (136 atoms): 532 to 1,380 s each on 16 vCPUs (AMD EPYC, Intel Xeon).", "r²SCAN relaxation in our DFT code, 3 runs (136 atoms): 9 to 11 s each on one H100.", "r²SCAN climbing-image elastic band in our DFT code, 6 runs (136 atoms): 25 to 50 s each on one H100.", "r²SCAN single point, with a search for lower electronic states, in our DFT code, 11 runs (136 atoms): 19 to 25 s each on one H100.", "PBEsol single point, with a search for lower electronic states, in our DFT code, 11 runs (136 atoms): 14 to 24 s each on one H100.", "RPBE single point, with a search for lower electronic states, in our DFT code, 11 runs (136 atoms): 14 to 27 s each on one H100.", "r²SCAN vibrations, for some of the atoms, in our DFT code, 23 runs (136 atoms): 94 to 130 s each on one H100.", "r²SCAN single points on proposed structures in our DFT code (136 atoms): 8 s on one H100."]}